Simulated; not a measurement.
{"formula": "Ba3MnNpS6", "space_group": "R-3c", "property": "Bader charges", "method": {"name": "r²SCAN+rVV10, with Bader's analysis of the density", "program": "our DFT code", "known_error": "In our tests on over 100 crystals, our DFT code's and VASP's mean charges of an element differed by 0.01 e in the median, and by about 0.3 e at most, in perchlorates, where our DFT code's match a calculation with all the electrons."}, "notes": ["A Bader charge is not an oxidation state: in a salt it's usually smaller, and in an alloy it also counts how the atoms share the space.", "Our own script averages the atoms' charges, and gives any maximum of the density on a bond between two like atoms of a non-metal or metalloid to those atoms.", "The values leave out spin–orbit coupling.", "The remaining notes are on the crystal's structure and ground state.", "A partly filled 5f shell has several states in r²SCAN, and a calculation can end in one that is up to 0.1 eV per atom above the lowest, with another gap and another ranking of the magnetic orders.", "The ground state's moments on neptunium are the spins alone, without the orbital moments that spin–orbit coupling brings. The real moments on neptunium, and their order, may be quite different, or they may vanish.", "r²SCAN puts the filled 5f levels of neptunium too high and the empty ones too low, so the real gap may be much wider than r²SCAN's.", "r²SCAN+rVV10 can choose the wrong magnetic order, or give one to a crystal that really has none."], "caution": "The crystal's structure or ground state is in some doubt; see the notes after the results.", "values": {"mean_charges_e": {"Ba": 1.48, "Mn": 1.25, "Np": 1.98, "S": -1.28}, "mean_basin_volumes_Å3": {"Ba": 26.0, "Mn": 11.3, "Np": 20.5, "S": 29.1}}, "structure": {"cell": {"a": 12.047, "c": 13.569}, "sites": [["Ba", "18e", 0.3811, 0, 0.25], ["Mn", "6b", 0, 0, 0], ["Np", "6a", 0, 0, 0.25], ["S", "36f", 0.0283, 0.1816, 0.3823]], "relaxed_in": "r²SCAN+rVV10", "starting_structure": "a guess, made by putting other elements into another crystal's structure, and relaxing or resizing it with learned potentials"}, "ground_state": {"method": "r²SCAN+rVV10", "program": "our DFT code", "energy_above_hull_meV_per_atom": 0, "magnetic_order": "antiferromagnetic"}, "notes_on_the_results": {"notes": ["The remaining notes are on the crystal's structure and ground state.", "The ground state's band edges weren't searched for again with spin–orbit coupling, so its gap with that may be too wide."]}, "run_times": {"this_property": ["Our DFT code, r²SCAN+rVV10 single point with Bader charges (44 atoms, 54 k-points, spin-polarised): 4.3 min on 16 vCPUs (Intel Xeon)."]}}